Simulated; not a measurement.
{"formula": "BiNb3Te3", "space_group": "P6_3/m", "property": "Bader charges", "method": {"name": "r²SCAN+rVV10, with Bader's analysis of the density", "program": "our DFT code", "known_error": "In our tests on over 100 crystals, our DFT code's and VASP's mean charges of an element differed by 0.01 e in the median, and by about 0.3 e at most, in perchlorates, where our DFT code's match a calculation with all the electrons."}, "notes": ["A Bader charge is not an oxidation state: in a salt it's usually smaller, and in an alloy it also counts how the atoms share the space.", "Our own script averages the atoms' charges, and gives any maximum of the density on a bond between two like atoms of a non-metal or metalloid to those atoms.", "Electrons between the atoms, as in an electride, count as an atom's unless the density has a maximum there.", "The values leave out spin–orbit coupling."], "structure": {"cell": {"a": 10.669, "c": 3.743}, "sites": [["Bi", "2c", "1/3", "2/3", 0.25], ["Nb", "6h", 0.4876, 0.1035, 0.25], ["Te", "6h", 0.3369, 0.2733, 0.25]], "relaxed_in": "r²SCAN+rVV10", "starting_structure": "a guess, made by putting other elements into another crystal's structure, and relaxing or resizing it with learned potentials"}, "values": {"mean_charges_e": {"Bi": -0.76, "Nb": 0.94, "Te": -0.69}, "mean_basin_volumes_Å3": {"Bi": 27.7, "Nb": 16.3, "Te": 33.8}}, "ground_state": {"method": "r²SCAN+rVV10", "program": "our DFT code", "energy_above_hull_meV_per_atom": 54, "magnetic_order": "none"}, "notes_on_the_results": {"notes": ["The basins leave out 3% of the cell, where the density is under 0.001 electrons per bohr³."]}, "run_times": {"this_property": ["Our DFT code, r²SCAN+rVV10 single point with Bader charges (14 atoms, 325 k-points): 30 s on 16 vCPUs (Intel Xeon)."]}}